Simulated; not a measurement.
{"material": "amorphous Mg₄₀Si₃₆La₂₄ oxynitride with 26% N", "family": "silicate, aluminate and oxynitride glasses", "design": {"Al": 0, "Mg": 40, "Sr": 0, "La": 24, "Y": 0, "Sc": 0, "Ta": 0, "Ti": 0, "nitrogen": 26}, "nominal_atomic_percent": {"Mg": 17.32, "Si": 15.59, "La": 10.39, "O": 41.96, "N": 14.74}, "method": "One small cell of this glass, which a learned potential quenched from the melt. r²SCAN in the DFT code relaxed the atoms without spin, in a cell whose volume the potential had set, and HSE06 was run on the result. A gap lies between a cell's highest filled and lowest empty levels at Γ, so tail and defect states count. The formation energy is from the elements' crystals and O₂ and N₂ molecules, with no correction. The quench is many orders of magnitude faster than any real melt's, and the glass has no hydrogen or pores, so a deposited film may be denser or lighter. This composition may crystallise, unmix or lose nitrogen when it is really melted.", "check_against_measurements": "None of these values has been checked against measurements.", "atoms_in_the_cell": {"La": 8, "Mg": 14, "N": 12, "O": 34, "Si": 13}, "shows_crystalline_order": false, "formation_energy_ev_per_atom": -2.574, "r2scan_gap_ev": 3.194, "hse06_gap_ev": 4.037, "relaxation": {"converged": true, "steps": 7, "energy_change_ev": -0.129, "largest_force_left_ev_per_angstrom": 0.03}, "structure_from_the_learned_potential": {"cubic_cell_side_angstrom": 10.216, "positions_angstrom": {"La": [[1.758, 7.136, 6.496], [2.999, 7.855, 2.366], [6.74, 8.988, 1.589], [9.357, 9.639, 8.719], [6.127, 1.091, 7.721], [2.59, 2.912, 6.847], [4.694, 5.519, 8.198], [0.613, 2.744, 0.024]], "Mg": [[9.221, 2.394, 7.007], [0.555, 2.241, 3.534], [3.251, 4.595, 0.762], [8.079, 6.207, 6.437], [6.137, 2.597, 1.534], [3.678, 9.23, 9.537], [5.132, 1.454, 4.425], [9.514, 7.54, 3.733], [8.921, 6.462, 0.095], [4.508, 8.877, 5.959], [8.684, 4.325, 2.195], [3.73, 5.134, 4.574], [7.74, 3.441, 9.201], [9.922, 4.952, 8.014]], "N": [[5.155, 6.292, 3.143], [7.61, 9.152, 6.952], [3.247, 3.607, 9.124], [9.176, 4.333, 0.142], [0.234, 6.828, 8.738], [4.165, 2.653, 1.29], [1.677, 8.766, 0.135], [8.039, 4.186, 7.262], [8.553, 0.063, 4.493], [3.381, 0.749, 3.191], [7.098, 2.281, 5.329], [7.467, 7.62, 4.522]], "O": [[1.896, 5.954, 4.239], [6.717, 5.141, 5.179], [10.132, 0.601, 6.762], [2.861, 8.781, 4.833], [0.013, 0.553, 0.819], [0.816, 3.54, 4.941], [6.642, 1.23, 2.858], [5.89, 9.861, 5.026], [4.943, 5.562, 0.505], [10.088, 5.755, 5.981], [5.951, 2.667, 9.674], [9.668, 5.522, 3.424], [0.667, 8.659, 2.68], [6.87, 6.792, 8.085], [8.914, 2.523, 3.158], [1.776, 2.943, 2.232], [3.901, 3.216, 3.961], [0.566, 3.191, 7.926], [2.956, 7.269, 8.643], [0.024, 8.469, 5.445], [7.235, 6.704, 1.303], [9.19, 8.416, 0.746], [4.963, 6.974, 5.677], [5.384, 3.463, 6.901], [3.533, 0.788, 5.885], [8.292, 1.562, 8.597], [7.043, 9.202, 9.453], [5.04, 8.891, 7.866], [4.063, 0.977, 9.128], [2.045, 6.148, 0.72], [6.748, 4.295, 2.1], [3.063, 5.109, 6.503], [1.083, 0.604, 4.551], [4.63, 8.746, 1.01]], "Si": [[7.839, 1.591, 3.955], [2.703, 0.175, 4.581], [10.036, 10.052, 5.341], [1.629, 7.158, 9.683], [0.381, 9.203, 1.167], [5.998, 5.702, 1.743], [3.278, 2.357, 2.663], [0.52, 5.093, 4.591], [6.084, 6.58, 4.546], [7.365, 9.178, 5.266], [4.259, 2.452, 9.835], [6.83, 3.759, 6.143], [6.597, 8.39, 8.095]]}}, "structure_relaxed_by_dft": {"cubic_cell_side_angstrom": 10.216, "positions_angstrom": {"La": [[1.756, 7.116, 6.535], [2.994, 7.904, 2.369], [6.75, 8.98, 1.588], [9.346, 9.697, 8.715], [6.13, 1.116, 7.714], [2.573, 2.902, 6.898], [4.733, 5.509, 8.183], [0.592, 2.737, 0.077]], "Mg": [[9.238, 2.432, 6.99], [0.541, 2.262, 3.596], [3.31, 4.645, 0.74], [8.087, 6.187, 6.398], [6.104, 2.628, 1.547], [3.712, 9.216, 9.527], [5.138, 1.42, 4.374], [9.53, 7.537, 3.775], [8.94, 6.474, 0.11], [4.515, 8.871, 5.931], [8.662, 4.334, 2.206], [3.704, 5.094, 4.563], [7.737, 3.444, 9.214], [9.902, 4.937, 8.1]], "N": [[5.149, 6.326, 3.133], [7.588, 9.238, 6.93], [3.287, 3.656, 9.121], [9.169, 4.347, 0.157], [0.279, 6.806, 8.751], [4.136, 2.673, 1.286], [1.681, 8.772, 0.149], [8.032, 4.185, 7.263], [8.553, 0.051, 4.438], [3.393, 0.691, 3.155], [7.122, 2.273, 5.311], [7.486, 7.589, 4.578]], "O": [[1.871, 5.915, 4.263], [6.687, 5.14, 5.181], [10.115, 0.649, 6.718], [2.848, 8.78, 4.849], [10.189, 0.531, 0.813], [0.735, 3.535, 5.016], [6.64, 1.241, 2.829], [5.887, 9.812, 4.937], [5.013, 5.561, 0.485], [10.076, 5.777, 6.013], [5.953, 2.65, 9.691], [9.644, 5.503, 3.454], [0.629, 8.635, 2.674], [6.918, 6.827, 8.032], [8.925, 2.511, 3.123], [1.746, 2.892, 2.268], [3.882, 3.172, 3.955], [0.561, 3.178, 7.995], [2.988, 7.269, 8.653], [0.028, 8.485, 5.467], [7.276, 6.692, 1.344], [9.189, 8.392, 0.71], [4.937, 6.968, 5.685], [5.385, 3.435, 6.864], [3.558, 0.791, 5.86], [8.299, 1.585, 8.593], [7.042, 9.204, 9.435], [5.046, 8.9, 7.846], [4.035, 0.993, 9.101], [2.089, 6.171, 0.742], [6.728, 4.299, 2.148], [3.072, 5.094, 6.513], [1.087, 0.597, 4.525], [4.659, 8.744, 0.995]], "Si": [[7.843, 1.591, 3.921], [2.712, 0.172, 4.574], [10.032, 10.065, 5.317], [1.659, 7.164, 9.693], [0.353, 9.189, 1.167], [6.016, 5.712, 1.753], [3.254, 2.317, 2.655], [0.484, 5.088, 4.625], [6.062, 6.585, 4.555], [7.372, 9.185, 5.239], [4.248, 2.455, 9.831], [6.836, 3.752, 6.123], [6.613, 8.411, 8.058]]}}, "run_times": ["a learned potential's quench at 7 K/ps in LAMMPS, 4 melts to a run, 4 runs (399 to 402 atoms): 3,974 to 4,775 s each on 4 vCPUs (AMD EPYC).", "a learned potential's quench of 6 small cells in LAMMPS (81 atoms): 361 s on 4 vCPUs (AMD EPYC).", "r²SCAN relaxation, 6 runs (78 to 81 atoms): 42 to 61 s each on 16 vCPUs (AMD EPYC).", "r²SCAN single point, 6 runs (78 to 81 atoms): 7 to 25 s each on 16 vCPUs (AMD EPYC, Intel Xeon).", "HSE06 single point, 6 runs (78 to 81 atoms): 20 to 26 s each on 16 vCPUs (AMD EPYC)."]}